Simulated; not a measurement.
{"property": "ideal tensile strength", "host": "Al3Sc", "host_structure": "L1₂", "load": "tension along [1 1 1]", "hydrostatic_pressure_GPa": 8, "series": ["The ideal strength of L1₂ Al3Sc in tension along [1 1 1], by pressure"], "definition": "The crystal is stretched along [1 1 1], which is z, with its atoms and the other five stresses relaxed. The x axis is along [1 -1 0]. The pressure, which is negative in tension, is applied first and kept. Strains are from that state, and stresses are beyond it. The ideal strength is the first peak of the true stress against the engineering strain, along a path that keeps the cell's periodicity and the symmetry that the load leaves. It is an upper bound for a crystal with no defects, and real ones usually fail far below it.", "method": "r²SCAN, PBEsol and RPBE each relaxed the crystal and followed its own path, in VASP 6.6.1 (a patched build), in a cell of 4 atoms with 2,662 k-points and Methfessel–Paxton smearing of 0.2 eV. All values are from plane waves to 600 eV and the PAW datasets Al and Sc_sv_GW. Stresses were corrected for the basis's Pulay stress. An optimiser of ours relaxed whatever the load's symmetry leaves free, until what was left should change the stress by about 1% or 0.02 GPa, though a point, even the peak, can be some 6% high where the crystal is about to give way. The highest point was then nudged, within that symmetry, and relaxed again more tightly. A fall of under 2% or 0.12 GPa isn't counted as a peak. The peak is the highest calculated point, so its strain can be off by half a step, and its stress can be about 2% low. The runs had no spin, and at the highest stress a start from parallel moments found no lower state. r²SCAN's path was tested near its highest stress, and further back if it was unstable there. The test took the phonons by finite displacements (Phonopy), at the 8 wavevectors of a supercell of 32 atoms with 128 k-points, and long waves in every direction from the elastic constants under that stress. It misses instabilities at other wavevectors, and any that has healed by that strain. Wavevectors are in the conventional cell's reciprocal vectors. There is no spin–orbit coupling, zero-point motion or temperature.", "known_errors": "Values of this sort haven't been checked against measurements. In a sample of cases, a finer k-mesh with less smearing moved most peaks by under 1%, but several metals' by up to 7%. Where a curve pauses, the mesh can also decide whether that pause counts as the first peak, and so change the value severalfold. Single points in a second code, our DFT code, on the same structures gave most peak stresses within 2%, and all over 1 GPa within 6%. A metal's first slope is less certain than its peak. ", "peak_stress_GPa": {"r2SCAN": 24.6, "PBEsol": 25.1, "RPBE": 22.4}, "agreement": "The methods span 2.7 GPa, or 11% of their mean size.", "strain_at_the_peak_percent": {"r2SCAN": 27.5, "PBEsol": 32.5, "RPBE": 32.5}, "how_the_path_ends": {"r2SCAN, PBEsol and RPBE": "The stress passes through a smooth peak."}, "earlier_instability": "In r²SCAN no tested phonon or long wave is clearly unstable at a strain of 17.5%, where the stress is 97% of its highest.", "unstrained_crystal": {"space_group": "Pm-3m (221)", "conventional_cell_to_which_the_indices_refer": {"r2SCAN": {"a_ang": 3.984}, "PBEsol": {"a_ang": 3.973}, "RPBE": {"a_ang": 4.025}}, "structure_r2SCAN": {"cell_ang": [[2.817, 1.627, 2.3], [-2.817, 1.627, 2.3], [0.0, -3.253, 2.3]], "atoms_ang": ["Al -1.409 -0.813 2.300", "Al 1.409 -0.813 2.300", "Al 0.000 1.627 2.300", "Sc 0.000 0.000 0.000"]}}, "path_r2SCAN": {"columns": ["strain_percent", "stress_GPa", "enthalpy_meV_per_atom", "volume_change_percent", "strain_along_x_percent", "strain_along_y_percent", "the_Al–Al_bond_that_stretches_most_ang"], "rows": ["0.0 | 0.01 | 0.0 | 0.0 | 0.0 | 0.0 | 2.817", "1.0 | 2.49 | 1.2 | 0.7 | -0.2 | -0.2 | 2.835", "2.5 | 5.86 | 7.4 | 1.7 | -0.4 | -0.4 | 2.861", "5.0 | 10.7 | 27.9 | 3.5 | -0.7 | -0.7 | 2.906", "7.5 | 14.7 | 58.9 | 5.4 | -1.0 | -1.0 | 2.951", "10.0 | 18.0 | 98.6 | 7.3 | -1.2 | -1.2 | 2.997", "12.5 | 20.8 | 145.5 | 9.4 | -1.4 | -1.4 | 3.045", "15.0 | 22.8 | 197.9 | 11.5 | -1.5 | -1.5 | 3.093", "17.5 | 23.9 | 253.7 | 13.5 | -1.7 | -1.7 | 3.14", "20.0 | 24.4 | 311.3 | 15.6 | -1.8 | -1.8 | 3.189", "22.5 | 24.5 | 369.4 | 17.7 | -2.0 | -2.0 | 3.238", "25.0 | 24.5 | 427.5 | 19.9 | -2.1 | -2.1 | 3.287", "27.5 | 24.6 | 485.7 | 22.1 | -2.1 | -2.1 | 3.337", "30.0 | 24.6 | 543.9 | 24.4 | -2.2 | -2.2 | 3.388", "32.5 | 24.4 | 601.7 | 26.6 | -2.3 | -2.3 | 3.438", "35.0 | 24.0 | 658.8 | 28.9 | -2.3 | -2.3 | 3.489"]}, "tests_of_stability_r2SCAN": {"columns": ["strain_percent", "lowest_phonon", "stiffness_of_the_softest_long_wave_GPa"], "rows": ["17.5 | 0.64 THz at q = (0.5, 0.5, 0.5) | 12.1"]}, "path_PBEsol_strain_percent_and_stress_GPa": "0.0 0.01; 1.0 2.38; 2.5 5.62; 5.0 10.3; 7.5 14.1; 10.0 17.4; 12.5 20.1; 15.0 22.1; 17.5 23.3; 20.0 24.0; 22.5 24.3; 25.0 24.6; 27.5 24.9; 30.0 25.1; 32.5 25.1; 35.0 24.9; 37.5 24.6; 40.0 24.2", "path_RPBE_strain_percent_and_stress_GPa": "0.0 0.0; 1.0 2.17; 2.5 5.13; 5.0 9.35; 7.5 12.8; 10.0 15.7; 12.5 18.1; 15.0 19.7; 17.5 20.6; 20.0 21.2; 22.5 21.6; 25.0 21.9; 27.5 22.2; 30.0 22.4; 32.5 22.4; 35.0 22.2; 37.5 22.0; 40.0 21.6", "at_the_highest_stress_r2SCAN": {"space_group": "R-3m (166)", "stresses_xx_yy_zz_yz_xz_xy_GPa_tension_positive": [0.01, 0.01, 24.6, 0.0, 0.0, 0.0], "bonds_in_the_cell_with_their_lengths_unstrained_and_here_ang": ["6 Al–Al: 2.82 to 3.34", "6 Al–Sc: 2.82 to 3.34", "6 Al–Sc: 2.82 to 2.76", "6 Al–Al: 2.82 to 2.76"], "structure": {"cell_ang": [[2.757, 1.592, 2.933], [-2.757, 1.592, 2.933], [0.0, -3.184, 2.933]], "atoms_ang": ["Al -1.379 -0.796 2.933", "Al 1.379 -0.796 2.933", "Al 0.000 1.592 2.933", "Sc 0.000 0.000 0.000"]}}, "run_times": ["r²SCAN relaxation of the crystal, in VASP, 2 runs (4 atoms): 139 to 341 s each on 16 vCPUs (AMD EPYC).", "r²SCAN relaxations along the path, in VASP (4 atoms): 1,044 s on 16 vCPUs (Intel Xeon).", "r²SCAN single point at the peak, and a trial of moments, in VASP (4 atoms): 244 s on 16 vCPUs (AMD EPYC).", "r²SCAN phonons and stiffness of the unstrained crystal, in VASP (32 atoms): 1,133 s on 32 vCPUs (AMD EPYC).", "r²SCAN phonons and stiffness of the strained crystal, in VASP (32 atoms): 1,954 s on 32 vCPUs (AMD EPYC).", "PBEsol relaxation of the crystal, in VASP (4 atoms): 44 s on 16 vCPUs (Intel Xeon).", "PBEsol relaxations along the path, in VASP (4 atoms): 401 s on 16 vCPUs (Intel Xeon).", "RPBE relaxation of the crystal, in VASP (4 atoms): 50 s on 16 vCPUs (AMD EPYC).", "RPBE relaxations along the path, in VASP (4 atoms): 469 s on 16 vCPUs (Intel Xeon)."]}